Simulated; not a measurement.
{"material": "Pnma LaGaO₃(110) on P-31m BaSb₂O₆(11-20)", "family": "junctions of semiconductors and insulators", "design": {"substrate": "BaSb2O6", "film": "LaGaO3", "fit": 1}, "method": "One abrupt interface between two stoichiometric slabs in vacuum, at 0 K, with the film strained to the substrate. Indices are on the axes of each space group's standard setting. Each crystal was relaxed beforehand in r²SCAN+rVV10 in VASP. The learned potential PET-MAD ranked its faces and endings, and with D3 chose the arrangement, and but for magnetic metals and some other magnets set the film's thinning and inner displacements and each slab's far face, which DFT holds as they are. r²SCAN+rVV10 in our DFT code (PAW, 480 eV, dipole correction) relaxed up to 6 Å on each side of the interface, and the same atoms of each slab alone, for up to three pairs of endings. The values are those of the pair with the highest work of separation less the cost of its two cuts, which is the potential's less what the bare slabs gain in DFT. Band edges are those of the unstrained bulk crystals in HSE06, plus any spin–orbit shift from r²SCAN in VASP, lined up by the atoms' potentials in each slab's middle, and followed to the interface along any field there.", "check_against_measurements": {"summary": "The valence offsets were compared with published measurements on 103 pairs, whatever face was measured, and the conduction offsets on 40, many of them derived from measured gaps. They were 0.91 and 0.93 eV off (root mean square). Half of the valence offsets were within 0.38 eV, but 19 missed by over 1 eV, and the worst by 3.9 eV. Sorted afterwards, those with a face that is said to be made neutral by a partly filled plane, or with a warning of a field, did no better than predicting no change, and those with a gap of over 6 eV were about 1.2 eV off. The work and the dipole are unchecked. About a fifth of the library was added after this comparison: most of its magnets, ordered alloys and semimetals, every crystal of over 24 atoms, and those with Pr, Nd or a noble gas.", "properties": {"valence offset": {"bar": "missed, with a mean error in a change of 0.92 eV, against a bar of 0.35 and 1.76 for predicting no change", "least_change_taken_as_resolved": "0.95 eV"}, "conduction offset": {"bar": "missed, with a mean error in a change of 0.70 eV, against a bar of 0.35 and 1.42 for predicting no change", "least_change_taken_as_resolved": "0.95 eV"}}}, "warnings": ["Nothing tests how far the two crystals would react in time, or whether this interface could be grown. Other faces, endings or oxygen contents can give very different values."], "caution": "Some of these results are doubtful; see the notes after them.", "substrate": {"formula": "BaSb2O6", "space_group": "P-31m", "lattice_lengths_A": [5.313, 5.313, 5.758], "face": "(11-20)", "cells_in_the_ending": 1, "outer_planes_before_relaxing": "O₂, O at 0.4 Å, BaSb₂ at 1.0 Å, O at 1.6 Å", "on_the_relaxed_bare_face": "each element's outermost atom lies at a depth of 0.0 Å for O, 1.0 Å for Ba and 1.1 Å for Sb", "hse06_gap_eV": 4.87, "r2scan_rvv10_gap_without_spin_orbit_coupling_eV": 3.77, "spin_orbit_coupling_included": true, "bare_ionisation_energy_eV": 8.59, "bare_electron_affinity_eV": 3.73}, "film": {"formula": "LaGaO3", "space_group": "Pnma", "lattice_lengths_A": [5.491, 7.771, 5.51], "face": "(110)", "cells_in_the_ending": 1, "outer_planes_before_relaxing": "LaO₂, O at 0.4 Å, Ga₂ at 1.2 Å, LaO₃ at 2.2 Å (the cut goes through a plane of La₂O₅, and leaves it partly filled, with LaO₂)", "on_the_relaxed_bare_face": "each element's outermost atom lies at a depth of 0.0 Å for O, 0.2 Å for La and 1.3 Å for Ga", "note": "The lattice lengths are the unstrained crystal's, and the bare levels the strained film's.", "hse06_gap_eV": 5.5, "r2scan_rvv10_gap_without_spin_orbit_coupling_eV": 4.46, "spin_orbit_coupling_included": true, "bare_ionisation_energy_eV": 6.77, "bare_electron_affinity_eV": 1.27}, "fit": "1 cell of LaGaO₃(110) on 1 of BaSb₂O₆(11-20), with [001] along [0001], in 53.0 Å² and 153 atoms; the film is strained by +4.5% and −3.3% in the plane and −0.4% along its normal", "values": {"valence_offset_eV": 0.85, "conduction_offset_eV": 1.49, "work_of_separation_J_per_m2": 1.86, "shortest_distance_across_A": 1.83, "interface_dipole_eV": -0.97, "alignment": "staggered (type II), with the lower conduction edge in BaSb₂O₆ and the higher valence edge in LaGaO₃"}, "standard_errors": {}, "definitions": {"valence_offset_eV": "The film's valence edge less the substrate's.", "conduction_offset_eV": "The film's conduction edge less the substrate's.", "work_of_separation_J_per_m2": "The energy to part the interface into two relaxed slabs, with the film still strained.", "shortest_distance_across_A": "The shortest distance between an atom of the substrate and one of the film.", "interface_dipole_eV": "How far joining raises the film's levels against the substrate's, from where a common vacuum level puts them."}, "search": ["the learned potential PET-MAD, with D3's dispersion, relaxed 48 placings of 3 pairs of endings, and has a work of separation of 1.93 J/m² for this one", "BaSb₂O₆ ends, before relaxing and in one cell of its face, in O₂, O at 0.4 Å, BaSb₂ at 1.0 Å, O at 1.6 Å", "LaGaO₃ ends, before relaxing and in one cell of its face, in LaO₂, O at 0.4 Å, Ga₂ at 1.2 Å, LaO₃ at 2.2 Å (the cut goes through a plane of La₂O₅, and leaves it partly filled, with LaO₂)"], "other_endings": ["in the same DFT with LaGaO₃ ending in LaO₂, O at 0.3 Å, Ga₂ at 1.2 Å, LaO₃ at 2.2 Å (the cut goes through a plane of La₂O₅, and leaves it partly filled, with LaO₂), which ranks 0.19 J/m² behind: valence offset +0.65 eV, conduction offset +1.29 eV, dipole −0.89 eV and work of separation 1.65 J/m², with a bare ionisation energy of 7.05 eV for LaGaO₃ and Ga–O nearest across (its joined cell's furthest atom, of O, moved 1.05 Å; less sure, for the start of a reaction or of mixing)", "in the same DFT with LaGaO₃ ending in LaO, O₂ at 0.3 Å, Ga₂ at 1.4 Å, LaO₃ at 2.4 Å (the cut goes through a plane of LaO₃, and leaves it partly filled, with LaO), which ranks 0.21 J/m² behind: valence offset +0.70 eV, conduction offset +1.34 eV, dipole −0.85 eV and work of separation 1.66 J/m², with a bare ionisation energy of 7.05 eV for LaGaO₃ and Ga–O nearest across (its joined cell's furthest atom, of O, moved 1.27 Å; less sure, for a rearranged joined cell and the start of a reaction or of mixing)"], "bonding": "shortest distance across 1.83 Å (Ga–O, the film's atom first); contacts within 1.17 times their covalent radii and 0.7 Å of both atoms' shortest: Ga–O 3.8 per nm² at 1.83–2.04 Å, O–Sb 3.8 per nm² at 1.89–1.99 Å, La–O 3.8 per nm² at 2.35–2.57 Å, O–Ba 1.9 per nm² at 2.62 Å", "structure": {"cell_A": [[5.758, 0.0, 0.0], [0.0, 9.203, 0.0], [0.0, 0.0, 51.84]], "symbols": "O O O Ba Sb Sb O O O O O O Ba Sb Sb O O O O O O Ba Sb Sb O O O O O O Ba Sb Sb O O O O O O Ba Sb Sb O O O O O O Ba Sb Sb O O O O O O Ba Sb Sb O O O La O O O Ga Ga O La O O O O La O Ga Ga O La O O O O La O Ga Ga O La O O O O La O Ga Ga O La O O O O La O Ga Ga O La O O O O La O Ga Ga O La O O O O La O Ga Ga O La O O O O La O Ga Ga O La O O O O La O Ga Ga O O O La", "substrate_atoms": 63, "positions_from_the_learned_potential_A": [[3.98, 1.76, 6.57], [3.97, 7.44, 6.56], [4.52, 4.6, 7.38], [5.62, 9.2, 7.59], [3.29, 6.14, 7.69], [3.29, 3.06, 7.69], [2.01, 4.6, 7.76], [1.86, 7.27, 8.63], [1.86, 1.93, 8.63], [4.15, 6.41, 9.44], [4.15, 2.8, 9.44], [3.99, 0.0, 9.69], [0.18, 4.6, 10.11], [2.88, 1.54, 10.32], [2.88, 7.66, 10.32], [1.72, 9.2, 10.86], [1.75, 2.83, 11.35], [1.75, 6.38, 11.34], [4.0, 1.77, 11.97], [4.0, 7.43, 11.97], [4.0, 4.6, 12.37], [0.0, 9.2, 12.99], [2.88, 6.14, 12.99], [2.88, 3.07, 12.99], [1.76, 4.6, 13.6], [1.76, 7.43, 14.01], [1.76, 1.77, 14.01], [4.0, 6.37, 14.62], [4.0, 2.83, 14.62], [4.0, 9.2, 15.03], [0.0, 4.6, 15.64], [2.88, 1.53, 15.64], [2.88, 7.67, 15.64], [1.76, 9.2, 16.26], [1.76, 2.83, 16.66], [1.76, 6.37, 16.66], [4.0, 1.77, 17.28], [4.0, 7.43, 17.28], [4.0, 4.6, 17.68], [0.0, 9.2, 18.3], [2.88, 6.14, 18.3], [2.88, 3.07, 18.3], [1.76, 4.6, 18.91], [1.76, 7.43, 19.33], [1.8, 1.72, 19.29], [3.95, 6.33, 20.01], [4.03, 2.81, 19.92], [4.06, 9.13, 20.47], [5.72, 4.58, 21.0], [2.92, 1.5, 20.93], [2.81, 7.63, 21.01], [1.73, 0.02, 21.5], [1.71, 2.73, 21.91], [1.56, 6.48, 22.05], [4.07, 1.88, 22.58], [3.72, 7.52, 22.79], [3.76, 4.7, 22.9], [5.71, 9.07, 23.38], [2.6, 6.17, 23.77], [2.81, 3.09, 23.52], [1.44, 4.51, 23.97], [1.07, 7.09, 24.75], [1.94, 1.65, 24.61], [0.46, 3.67, 45.21], [2.92, 3.74, 45.09], [5.34, 1.54, 45.28], [1.16, 5.92, 44.9], [2.78, 5.34, 44.15], [0.35, 0.61, 43.96], [5.04, 4.21, 43.34], [3.43, 2.25, 43.23], [1.63, 8.69, 43.29], [3.63, 6.65, 43.15], [1.01, 2.11, 43.02], [4.66, 0.07, 42.88], [0.24, 6.63, 42.9], [2.01, 4.55, 42.6], [0.44, 3.6, 41.87], [3.17, 8.24, 42.09], [4.56, 2.67, 41.13], [0.38, 0.54, 40.82], [1.83, 7.21, 40.97], [5.69, 5.13, 40.78], [2.81, 0.49, 40.8], [4.7, 7.66, 40.72], [3.26, 5.15, 40.7], [1.64, 2.97, 40.46], [3.24, 2.06, 39.71], [0.36, 6.66, 39.71], [4.84, 1.14, 38.89], [3.23, 8.23, 38.66], [1.72, 5.63, 38.7], [3.66, 3.61, 38.62], [0.78, 8.17, 38.55], [4.59, 6.15, 38.49], [0.35, 3.55, 38.52], [1.96, 1.44, 38.3], [0.36, 0.52, 37.47], [3.23, 5.13, 37.47], [4.51, 8.81, 36.65], [0.36, 6.7, 36.42], [1.87, 4.1, 36.47], [5.69, 2.08, 36.39], [2.81, 6.64, 36.32], [4.76, 4.62, 36.25], [3.24, 2.02, 36.29], [1.64, 9.11, 36.06], [3.24, 8.19, 35.24], [0.36, 3.59, 35.24], [4.84, 7.28, 34.42], [3.23, 5.17, 34.19], [1.72, 2.57, 34.23], [3.66, 0.54, 34.16], [0.78, 5.11, 34.08], [4.59, 3.09, 34.02], [0.35, 0.49, 34.06], [1.96, 7.57, 33.83], [0.36, 6.66, 33.01], [3.23, 2.06, 33.01], [4.51, 5.75, 32.19], [0.36, 3.63, 31.96], [1.87, 1.03, 32.0], [5.69, 8.22, 31.92], [2.81, 3.57, 31.85], [4.76, 1.56, 31.78], [3.24, 8.16, 31.82], [1.64, 6.05, 31.59], [3.22, 5.12, 30.76], [0.36, 0.52, 30.8], [4.82, 4.27, 29.89], [3.22, 2.05, 29.66], [1.71, 8.68, 29.79], [3.65, 6.69, 29.7], [0.78, 2.06, 29.72], [4.58, 0.01, 29.57], [0.36, 6.64, 29.64], [1.89, 4.52, 29.38], [0.39, 3.56, 28.59], [3.24, 8.1, 28.43], [4.63, 2.66, 27.74], [0.3, 0.54, 27.65], [1.85, 7.0, 27.62], [0.02, 5.02, 27.15], [2.76, 0.48, 27.51], [4.93, 7.62, 27.45], [3.27, 5.0, 27.33], [1.69, 2.84, 27.23], [3.22, 1.67, 26.17], [0.41, 6.7, 26.4], [4.92, 1.04, 25.6], [3.67, 6.15, 25.34], [3.57, 3.4, 25.33], [0.13, 3.25, 25.45]], "relaxed_positions_A": [[3.98, 1.76, 6.57], [3.97, 7.44, 6.56], [4.52, 4.6, 7.38], [5.62, 9.2, 7.59], [3.29, 6.14, 7.69], [3.29, 3.06, 7.69], [2.01, 4.6, 7.76], [1.86, 7.27, 8.63], [1.86, 1.93, 8.63], [4.15, 6.41, 9.44], [4.15, 2.8, 9.44], [3.99, 0.0, 9.69], [0.18, 4.6, 10.11], [2.88, 1.54, 10.32], [2.88, 7.66, 10.32], [1.72, 9.2, 10.86], [1.75, 2.83, 11.35], [1.75, 6.38, 11.34], [4.0, 1.77, 11.97], [4.0, 7.43, 11.97], [4.0, 4.6, 12.37], [0.0, 9.2, 12.99], [2.88, 6.14, 12.99], [2.88, 3.07, 12.99], [1.76, 4.6, 13.6], [1.76, 7.43, 14.01], [1.76, 1.77, 14.01], [4.0, 6.37, 14.62], [4.0, 2.83, 14.62], [4.0, 9.2, 15.03], [0.0, 4.6, 15.64], [2.88, 1.53, 15.64], [2.88, 7.67, 15.64], [1.76, 9.2, 16.26], [1.76, 2.83, 16.66], [1.76, 6.37, 16.66], [4.0, 1.77, 17.28], [4.0, 7.43, 17.28], [4.0, 4.6, 17.68], [0.0, 9.2, 18.3], [2.88, 6.14, 18.3], [2.88, 3.07, 18.3], [1.76, 4.6, 18.91], [1.76, 7.43, 19.31], [1.81, 1.72, 19.27], [3.95, 6.34, 19.99], [4.03, 2.8, 19.9], [4.05, 9.13, 20.45], [5.72, 4.58, 21.02], [2.92, 1.5, 20.91], [2.81, 7.63, 21.0], [1.73, 0.02, 21.46], [1.71, 2.73, 21.88], [1.55, 6.48, 22.02], [4.07, 1.88, 22.55], [3.71, 7.51, 22.76], [3.75, 4.69, 22.88], [5.71, 9.06, 23.36], [2.59, 6.16, 23.74], [2.8, 3.08, 23.5], [1.42, 4.49, 23.91], [1.05, 7.08, 24.71], [1.94, 1.64, 24.58], [0.45, 3.67, 45.19], [2.92, 3.74, 45.07], [5.34, 1.54, 45.26], [1.15, 5.92, 44.88], [2.78, 5.34, 44.13], [0.35, 0.61, 43.94], [5.04, 4.21, 43.32], [3.43, 2.25, 43.21], [1.63, 8.69, 43.27], [3.63, 6.65, 43.13], [1.01, 2.11, 43.0], [4.66, 0.07, 42.86], [0.24, 6.63, 42.88], [2.0, 4.55, 42.58], [0.44, 3.6, 41.85], [3.17, 8.24, 42.07], [4.56, 2.67, 41.11], [0.38, 0.54, 40.8], [1.83, 7.21, 40.95], [5.69, 5.13, 40.76], [2.81, 0.49, 40.78], [4.7, 7.66, 40.7], [3.26, 5.15, 40.68], [1.64, 2.97, 40.44], [3.23, 2.06, 39.69], [0.35, 6.66, 39.69], [4.84, 1.14, 38.87], [3.23, 8.23, 38.64], [1.72, 5.63, 38.68], [3.66, 3.61, 38.6], [0.78, 8.17, 38.53], [4.59, 6.15, 38.47], [0.35, 3.55, 38.5], [1.95, 1.44, 38.28], [0.35, 0.52, 37.45], [3.23, 5.13, 37.45], [4.51, 8.81, 36.64], [0.35, 6.7, 36.4], [1.87, 4.1, 36.45], [5.68, 2.08, 36.37], [2.8, 6.64, 36.3], [4.75, 4.62, 36.23], [3.23, 2.02, 36.27], [1.63, 9.11, 36.04], [3.23, 8.19, 35.22], [0.35, 3.59, 35.22], [4.84, 7.28, 34.4], [3.23, 5.17, 34.17], [1.72, 2.57, 34.21], [3.66, 0.54, 34.14], [0.78, 5.11, 34.06], [4.59, 3.09, 34.0], [0.35, 0.49, 34.04], [1.95, 7.57, 33.81], [0.35, 6.66, 32.99], [3.23, 2.06, 32.99], [4.51, 5.75, 32.17], [0.35, 3.63, 31.94], [1.87, 1.03, 31.98], [5.68, 8.22, 31.9], [2.8, 3.57, 31.83], [4.75, 1.56, 31.76], [3.23, 8.16, 31.8], [1.63, 6.05, 31.57], [3.22, 5.13, 30.75], [0.36, 0.52, 30.79], [4.82, 4.26, 29.86], [3.22, 2.05, 29.66], [1.71, 8.67, 29.77], [3.64, 6.68, 29.67], [0.78, 2.04, 29.69], [4.58, 0.01, 29.54], [0.35, 6.63, 29.62], [1.89, 4.52, 29.35], [0.39, 3.55, 28.56], [3.23, 8.11, 28.42], [4.61, 2.65, 27.71], [0.31, 0.53, 27.62], [1.84, 7.01, 27.59], [0.02, 5.02, 27.11], [2.75, 0.49, 27.49], [4.92, 7.61, 27.42], [3.26, 5.01, 27.32], [1.67, 2.84, 27.2], [3.21, 1.68, 26.16], [0.4, 6.7, 26.37], [4.91, 1.04, 25.57], [3.65, 6.16, 25.31], [3.56, 3.41, 25.3], [0.13, 3.25, 25.43]], "largest_force_eV_per_A": 0.049}, "notes_on_the_results": {"warnings": ["LaGaO₃'s bare levels, and so the dipole, are those of its partly filled plane, and may be far from a real surface's. So may the line-up, where the crystals hardly bond.", "The joined cell has rearranged, moving an atom of O in LaGaO₃ by 2.0 Å, and another search could end elsewhere.", "The crystals have begun to react or mix, and the values include that. These atoms have lost at least half of their shortest bonds to their own crystal, and are bonded to the other: 1 O of LaGaO₃ (from Ga to Sb)."]}, "run_times": ["structure search with the learned potential PET-MAD and D3 (153 atoms): 947 s on 16 vCPUs (AMD EPYC).", "r²SCAN+rVV10 potentials and edges of a bulk crystal in our DFT code, 2 runs (9 to 20 atoms): 5 to 6 s each on 16 vCPUs (AMD EPYC).", "HSE06 band edges of a bulk crystal in our DFT code (9 atoms): 8 s on 16 vCPUs (AMD EPYC).", "HSE06 band edges of a bulk crystal in our DFT code (20 atoms): 12 s on 60 vCPUs (AMD EPYC).", "r²SCAN+rVV10 relaxation of a slab in our DFT code, 7 runs (63 to 153 atoms): 41 to 1,658 s each on 16 vCPUs (AMD EPYC, Intel Xeon).", "r²SCAN+rVV10 single point of a slab in our DFT code, 7 runs (63 to 153 atoms): 19 to 174 s each on 16 vCPUs (AMD EPYC, Intel Xeon)."]}